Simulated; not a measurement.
{"material": "I-42d MgGeAs₂(110) on Pnma Sr₂Sn(001)", "family": "junctions of semiconductors and insulators", "design": {"substrate": "Sr2Sn", "film": "MgGeAs2", "fit": 1}, "method": "One abrupt interface between two stoichiometric slabs in vacuum, at 0 K, with the film strained to the substrate. Indices are on the axes of each space group's standard setting. Each crystal was relaxed beforehand in r²SCAN+rVV10 in VASP. The learned potential PET-MAD ranked its faces and endings, and with D3 chose the arrangement, and but for magnetic metals and some other magnets set the film's thinning and inner displacements and each slab's far face, which DFT holds as they are. r²SCAN+rVV10 in our DFT code (PAW, 480 eV, dipole correction) relaxed up to 6 Å on each side of the interface, and the same atoms of each slab alone, for up to three pairs of endings. The values are those of the pair with the highest work of separation less the cost of its two cuts, which is the potential's less what the bare slabs gain in DFT. Band edges are those of the unstrained bulk crystals in HSE06, plus any spin–orbit shift from r²SCAN in VASP, lined up by the atoms' potentials in each slab's middle, and followed to the interface along any field there.", "check_against_measurements": {"summary": "The valence offsets were compared with published measurements on 103 pairs, whatever face was measured, and the conduction offsets on 40, many of them derived from measured gaps. They were 0.91 and 0.93 eV off (root mean square). Half of the valence offsets were within 0.38 eV, but 19 missed by over 1 eV, and the worst by 3.9 eV. Sorted afterwards, those with a face that is said to be made neutral by a partly filled plane, or with a warning of a field, did no better than predicting no change, and those with a gap of over 6 eV were about 1.2 eV off. The work and the dipole are unchecked. About a fifth of the library was added after this comparison: most of its magnets, ordered alloys and semimetals, every crystal of over 24 atoms, and those with Pr, Nd or a noble gas.", "properties": {"valence offset": {"bar": "missed, with a mean error in a change of 0.92 eV, against a bar of 0.35 and 1.76 for predicting no change", "least_change_taken_as_resolved": "0.95 eV"}, "conduction offset": {"bar": "missed, with a mean error in a change of 0.70 eV, against a bar of 0.35 and 1.42 for predicting no change", "least_change_taken_as_resolved": "0.95 eV"}}}, "known_limit": "Our DFT code often warns that a k-mesh, which is shifted off Γ, lacks the crystal's symmetry. For 107 bulk crystals with that warning, the HSE06 gaps were within 0.1 eV of VASP's. Its effect on the slabs is untested.", "warnings": ["Nothing tests how far the two crystals would react in time, or whether this interface could be grown. Other faces, endings or oxygen contents can give very different values."], "caution": "Some of these results are doubtful; see the notes after them.", "substrate": {"formula": "Sr2Sn", "space_group": "Pnma", "lattice_lengths_A": [8.388, 5.35, 10.078], "face": "(001)", "cells_in_the_ending": 1, "outer_planes_before_relaxing": "Sr, Sn at 0.7 Å, Sr at 1.1 Å, Sr at 2.6 Å", "on_the_relaxed_bare_face": "each element's outermost atom lies at a depth of 0.0 Å for Sr and 0.7 Å for Sn", "hse06_gap_eV": 0.53, "r2scan_rvv10_gap_without_spin_orbit_coupling_eV": 0.47, "spin_orbit_coupling_included": true, "bare_ionisation_energy_eV": 2.68, "bare_electron_affinity_eV": 2.16}, "film": {"formula": "MgGeAs2", "space_group": "I-42d", "lattice_lengths_A": [5.944, 5.944, 11.071], "face": "(110)", "cells_in_the_ending": 1, "outer_planes_before_relaxing": "MgGeAs₂, MgGeAs₂ at 2.2 Å", "on_the_relaxed_bare_face": "each element's outermost atom lies at a depth of 0.0 Å for As, 0.8 Å for Mg and 0.9 Å for Ge", "note": "The lattice lengths are the unstrained crystal's, and the bare levels the strained film's.", "hse06_gap_eV": 1.51, "r2scan_rvv10_gap_without_spin_orbit_coupling_eV": 1.25, "spin_orbit_coupling_included": true, "bare_ionisation_energy_eV": 5.32, "bare_electron_affinity_eV": 3.81}, "fit": "2 cells of MgGeAs₂(110) on 2 of Sr₂Sn(001), with [1-10] along [100], in 89.8 Å² and 148 atoms; the film is strained by −0.2% and −3.3% in the plane and +1.8% along its normal", "values": {"valence_offset_eV": -1.1, "conduction_offset_eV": -0.11, "work_of_separation_J_per_m2": 1.24, "shortest_distance_across_A": 2.68, "interface_dipole_eV": 1.54, "alignment": "between types I and II, as the two conduction edges are nearly level"}, "standard_errors": {}, "definitions": {"valence_offset_eV": "The film's valence edge less the substrate's.", "conduction_offset_eV": "The film's conduction edge less the substrate's.", "work_of_separation_J_per_m2": "The energy to part the interface into two relaxed slabs, with the film still strained.", "shortest_distance_across_A": "The shortest distance between an atom of the substrate and one of the film.", "interface_dipole_eV": "How far joining raises the film's levels against the substrate's, from where a common vacuum level puts them."}, "search": ["the learned potential PET-MAD, with D3's dispersion, relaxed 32 placings, and has a work of separation of 1.33 J/m² for this one", "Sr₂Sn ends, before relaxing and in one cell of its face, in Sr, Sn at 0.7 Å, Sr at 1.1 Å, Sr at 2.6 Å", "MgGeAs₂ ends, before relaxing and in one cell of its face, in MgGeAs₂, MgGeAs₂ at 2.2 Å"], "other_endings": [], "bonding": "shortest distance across 2.68 Å (As–Sn, the film's atom first); contacts within 1.17 times their covalent radii and 0.7 Å of both atoms' shortest: As–Sn 2.2 per nm² at 2.68–2.70 Å, Ge–Sn 1.1 per nm² at 2.80 Å, As–Sr 11.1 per nm² at 3.00–3.46 Å, Ge–Sr 2.2 per nm² at 3.14–3.33 Å, Mg–Sr 2.2 per nm² at 3.34–3.44 Å", "structure": {"cell_A": [[0.0, 8.388, 0.0], [-10.701, 0.0, 0.0], [0.0, 0.0, 60.48]], "symbols": "Sr Sn Sr Sr Sn Sr Sr Sn Sr Sr Sn Sr Sr Sn Sr Sr Sn Sr Sr Sn Sr Sr Sn Sr Sr Sn Sr Sr Sn Sr Sr Sn Sr Sr Sn Sr Sr Sn Sr Sr Sn Sr Sr Sn Sr Sr Sn Sr Sr Sn Sr Sr Sn Sr Sr Sn Sr Sr Sn Sr As Mg Ge As As Mg Ge As As Mg Ge As As Mg Ge As As Mg Ge As As Mg Ge As As Mg Ge As As Mg Ge As As Mg Ge As As Mg Ge As As Mg Ge As As Mg Ge As As Mg Ge As As Mg Ge As As Mg Ge As As Mg Ge As As Mg Ge As As Mg Ge As As Mg Ge As As Mg Ge As As Mg Ge As As Mg Ge As", "substrate_atoms": 60, "positions_from_the_learned_potential_A": [[-1.34, 3.94, 6.71], [-4.01, 2.15, 7.45], [-4.02, 7.22, 7.42], [-1.34, 1.19, 9.12], [-1.34, 6.26, 9.34], [-4.01, 4.05, 10.2], [-4.01, 8.21, 11.56], [-1.34, 2.11, 12.31], [-1.34, 5.5, 12.64], [-4.01, 2.88, 14.13], [-4.01, 6.28, 14.46], [-1.34, 0.18, 15.21], [-1.34, 4.37, 16.6], [-4.01, 2.09, 17.35], [-4.01, 7.08, 17.68], [-1.34, 1.31, 19.17], [-1.34, 6.3, 19.5], [-4.01, 4.02, 20.25], [-4.01, 8.21, 21.64], [-1.34, 2.11, 22.39], [-1.34, 5.5, 22.72], [-4.01, 2.88, 24.21], [-4.01, 6.28, 24.54], [-1.34, 0.18, 25.29], [-1.35, 4.22, 26.61], [-4.09, 1.96, 27.27], [-3.9, 6.99, 27.97], [-1.63, 1.44, 29.34], [-1.07, 5.68, 29.6], [-4.25, 4.38, 30.89], [-6.69, 3.94, 6.71], [-9.36, 2.15, 7.45], [-9.37, 7.22, 7.42], [-6.69, 1.19, 9.12], [-6.69, 6.26, 9.34], [-9.36, 4.05, 10.2], [-9.36, 8.21, 11.56], [-6.69, 2.11, 12.31], [-6.69, 5.5, 12.64], [-9.36, 2.88, 14.13], [-9.36, 6.28, 14.46], [-6.69, 0.18, 15.21], [-6.69, 4.37, 16.6], [-9.36, 2.09, 17.35], [-9.36, 7.08, 17.68], [-6.69, 1.31, 19.17], [-6.69, 6.3, 19.5], [-9.36, 4.02, 20.25], [-9.36, 8.21, 21.64], [-6.69, 2.11, 22.39], [-6.69, 5.5, 22.72], [-9.36, 2.88, 24.21], [-9.36, 6.28, 24.54], [-6.69, 0.18, 25.29], [-6.68, 4.27, 26.71], [-9.44, 2.05, 27.45], [-9.43, 7.12, 27.78], [-6.62, 1.1, 29.29], [-6.82, 6.09, 29.38], [-9.12, 3.84, 30.57], [-1.56, 6.73, 53.77], [-0.34, 4.57, 53.0], [-5.83, 4.37, 52.91], [-1.61, 2.26, 53.38], [-4.04, 4.49, 51.33], [-7.95, 2.47, 51.32], [-8.06, 6.66, 51.23], [-9.36, 4.63, 51.04], [-1.38, 2.55, 49.18], [-5.33, 4.55, 49.05], [-0.01, 4.54, 49.04], [-1.36, 6.54, 48.97], [-9.37, 4.44, 47.03], [-8.01, 6.64, 46.91], [-8.02, 2.45, 46.92], [-4.03, 4.65, 46.8], [-1.35, 6.74, 44.89], [-10.68, 4.55, 44.78], [-5.35, 4.55, 44.77], [-1.35, 2.35, 44.66], [-4.02, 4.44, 42.75], [-8.01, 2.45, 42.63], [-8.02, 6.64, 42.64], [-9.38, 4.65, 42.52], [-1.35, 2.55, 40.61], [-5.33, 4.55, 40.5], [-10.7, 4.55, 40.49], [-1.35, 6.54, 40.38], [-9.37, 4.44, 38.47], [-8.01, 6.64, 38.35], [-8.02, 2.45, 38.36], [-4.03, 4.65, 38.24], [-1.35, 6.72, 36.33], [-10.48, 4.63, 36.12], [-5.43, 4.61, 36.27], [-1.24, 2.46, 36.17], [-4.1, 4.42, 34.25], [-8.2, 2.26, 34.1], [-8.17, 6.79, 33.86], [-9.33, 4.67, 33.7], [-1.64, 2.94, 32.03], [-1.3, 0.32, 32.59], [-0.78, 5.29, 32.33], [-2.76, 7.32, 30.89], [-6.91, 2.54, 53.77], [-5.69, 0.38, 53.0], [-0.48, 0.18, 52.91], [-6.96, 6.46, 53.38], [-9.39, 0.3, 51.33], [-2.6, 6.66, 51.32], [-2.71, 2.47, 51.23], [-4.01, 0.44, 51.04], [-6.73, 6.74, 49.18], [-10.69, 0.36, 49.05], [-5.36, 0.34, 49.04], [-6.72, 2.34, 48.97], [-4.02, 0.25, 47.03], [-2.66, 2.45, 46.91], [-2.67, 6.64, 46.92], [-9.38, 0.45, 46.8], [-6.7, 2.55, 44.89], [-5.33, 0.35, 44.78], [-10.7, 0.35, 44.77], [-6.7, 6.54, 44.66], [-9.37, 0.25, 42.75], [-2.66, 6.64, 42.63], [-2.67, 2.45, 42.64], [-4.03, 0.45, 42.52], [-6.7, 6.74, 40.61], [-10.68, 0.35, 40.5], [-5.35, 0.35, 40.49], [-6.7, 2.35, 40.38], [-4.02, 0.25, 38.47], [-2.66, 2.45, 38.35], [-2.67, 6.64, 38.36], [-9.38, 0.45, 38.24], [-6.75, 2.55, 36.29], [-5.32, 0.35, 36.23], [-0.06, 0.35, 36.26], [-6.82, 6.62, 35.96], [-9.77, 0.24, 34.03], [-2.6, 6.45, 34.01], [-2.66, 2.48, 34.22], [-3.85, 0.39, 34.07], [-6.45, 6.88, 31.95], [-6.51, 4.57, 33.32], [-4.98, 0.58, 31.9], [-6.74, 2.42, 31.96]], "relaxed_positions_A": [[-1.34, 3.94, 6.71], [-4.01, 2.15, 7.45], [-4.02, 7.22, 7.42], [-1.34, 1.19, 9.12], [-1.34, 6.26, 9.34], [-4.01, 4.05, 10.2], [-4.01, 8.21, 11.56], [-1.34, 2.11, 12.31], [-1.34, 5.5, 12.64], [-4.01, 2.88, 14.13], [-4.01, 6.28, 14.46], [-1.34, 0.18, 15.21], [-1.34, 4.37, 16.6], [-4.01, 2.09, 17.35], [-4.01, 7.08, 17.68], [-1.34, 1.31, 19.17], [-1.34, 6.3, 19.5], [-4.01, 4.02, 20.25], [-4.01, 8.21, 21.64], [-1.34, 2.11, 22.39], [-1.34, 5.5, 22.72], [-4.01, 2.88, 24.21], [-4.01, 6.28, 24.54], [-1.34, 0.18, 25.29], [-1.36, 4.2, 26.6], [-4.11, 1.98, 27.31], [-3.9, 7.0, 27.92], [-1.64, 1.46, 29.34], [-1.09, 5.61, 29.6], [-4.22, 4.31, 30.79], [-6.69, 3.94, 6.71], [-9.36, 2.15, 7.45], [-9.37, 7.22, 7.42], [-6.69, 1.19, 9.12], [-6.69, 6.26, 9.34], [-9.36, 4.05, 10.2], [-9.36, 8.21, 11.56], [-6.69, 2.11, 12.31], [-6.69, 5.5, 12.64], [-9.36, 2.88, 14.13], [-9.36, 6.28, 14.46], [-6.69, 0.18, 15.21], [-6.69, 4.37, 16.6], [-9.36, 2.09, 17.35], [-9.36, 7.08, 17.68], [-6.69, 1.31, 19.17], [-6.69, 6.3, 19.5], [-9.36, 4.02, 20.25], [-9.36, 8.21, 21.64], [-6.69, 2.11, 22.39], [-6.69, 5.5, 22.72], [-9.36, 2.88, 24.21], [-9.36, 6.28, 24.54], [-6.69, 0.18, 25.29], [-6.69, 4.26, 26.72], [-9.45, 2.05, 27.47], [-9.43, 7.1, 27.77], [-6.63, 1.06, 29.27], [-6.81, 6.08, 29.42], [-9.1, 3.79, 30.52], [-1.59, 6.75, 53.77], [-0.37, 4.59, 53.0], [-5.86, 4.39, 52.91], [-1.64, 2.28, 53.39], [-4.07, 4.51, 51.33], [-7.98, 2.49, 51.33], [-8.08, 6.68, 51.23], [-9.39, 4.65, 51.04], [-1.41, 2.57, 49.18], [-5.36, 4.58, 49.05], [-0.04, 4.56, 49.04], [-1.39, 6.56, 48.97], [-9.4, 4.47, 47.03], [-8.04, 6.66, 46.92], [-8.05, 2.47, 46.92], [-4.05, 4.67, 46.8], [-1.38, 6.76, 44.89], [-10.71, 4.57, 44.78], [-5.38, 4.57, 44.78], [-1.37, 2.37, 44.66], [-4.05, 4.47, 42.75], [-8.04, 2.47, 42.64], [-8.05, 6.66, 42.64], [-9.4, 4.67, 42.52], [-1.38, 2.57, 40.61], [-5.36, 4.57, 40.5], [-10.73, 4.57, 40.5], [-1.37, 6.56, 40.38], [-9.4, 4.47, 38.47], [-8.04, 6.66, 38.36], [-8.05, 2.47, 38.36], [-4.05, 4.67, 38.24], [-1.39, 6.73, 36.33], [-10.48, 4.66, 36.1], [-5.45, 4.65, 36.26], [-1.26, 2.49, 36.2], [-4.12, 4.43, 34.25], [-8.2, 2.26, 34.1], [-8.14, 6.82, 33.85], [-9.29, 4.69, 33.71], [-1.62, 2.95, 32.07], [-1.29, 0.33, 32.56], [-0.73, 5.29, 32.35], [-2.74, 7.29, 30.86], [-6.94, 2.56, 53.77], [-5.72, 0.4, 53.0], [-0.51, 0.2, 52.91], [-6.99, 6.48, 53.39], [-9.42, 0.32, 51.33], [-2.63, 6.68, 51.33], [-2.73, 2.49, 51.23], [-4.04, 0.46, 51.04], [-6.76, 6.76, 49.18], [-10.71, 0.38, 49.05], [-5.39, 0.36, 49.04], [-6.74, 2.36, 48.97], [-4.05, 0.27, 47.03], [-2.69, 2.47, 46.92], [-2.7, 6.66, 46.92], [-9.4, 0.47, 46.8], [-6.73, 2.57, 44.89], [-5.36, 0.37, 44.78], [-10.73, 0.37, 44.78], [-6.73, 6.56, 44.66], [-9.4, 0.27, 42.75], [-2.69, 6.66, 42.64], [-2.7, 2.47, 42.64], [-4.05, 0.47, 42.52], [-6.73, 6.76, 40.61], [-10.71, 0.37, 40.5], [-5.38, 0.37, 40.5], [-6.73, 2.37, 40.38], [-4.05, 0.27, 38.47], [-2.69, 2.47, 38.36], [-2.7, 6.66, 38.36], [-9.4, 0.47, 38.24], [-6.77, 2.59, 36.31], [-5.33, 0.38, 36.22], [-0.09, 0.37, 36.26], [-6.85, 6.66, 36.0], [-9.78, 0.25, 34.04], [-2.62, 6.47, 33.97], [-2.67, 2.49, 34.24], [-3.85, 0.4, 34.08], [-6.37, 6.89, 31.96], [-6.5, 4.55, 33.23], [-4.93, 0.63, 31.87], [-6.77, 2.37, 31.97]], "largest_force_eV_per_A": 0.021}, "notes_on_the_results": {"warnings": ["The joined cell has rearranged, moving an atom of As in MgGeAs₂ by 1.8 Å, and another search could end elsewhere."]}, "run_times": ["structure search with the learned potential PET-MAD and D3 (148 atoms): 345 s on 16 vCPUs (Intel Xeon).", "r²SCAN+rVV10 potentials and edges of a bulk crystal in our DFT code, 2 runs (8 to 12 atoms): 5 to 6 s each on 16 vCPUs (AMD EPYC).", "HSE06 band edges of a bulk crystal in our DFT code, 2 runs (8 to 12 atoms): 15 to 21 s each on 16 vCPUs (AMD EPYC, Intel Xeon).", "r²SCAN+rVV10 relaxation of a slab in our DFT code, 3 runs (60 to 148 atoms): 96 to 773 s each on 16 vCPUs (AMD EPYC, Intel Xeon).", "r²SCAN+rVV10 single point of a slab in our DFT code, 3 runs (60 to 148 atoms): 86 to 556 s each on 16 vCPUs (AMD EPYC, Intel Xeon)."]}